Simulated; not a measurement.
{"formula": "MnSc7Cl12", "space_group": "R-3", "property": "band gap", "method": {"name": "HSE06, without phonons or spin–orbit coupling", "program": "The DFT code, with its own PAW data", "known_error": "In our tests on 44 magnetic insulators of 3d metals, HSE06 missed the measured gap, mostly an edge of absorption, by 0.7 eV on average, and was usually too wide."}, "notes": ["HSE06 can hold up moments and open a false gap in a compound that is really a metal, as many with one d electron or a mixed valence are.", "The remaining notes are on the crystal's structure and ground state.", "Without a U, r²SCAN can turn an insulating oxide or halide with moments into a metal.", "r²SCAN can give a metal moments that are too large, or that the real one lacks, and can choose the wrong order."], "values": {"band_gap_eV": 0.15, "gap_type": null, "least_direct_gap_eV": null, "sizes_of_the_largest_moments_within_atomic_spheres_μB": {"Mn": 0.8, "Sc": 0.25}}, "structure": {"cell": {"a": 13.29, "c": 9.207}, "sites": [["Mn", "3a", 0, 0, 0], ["Sc", "3b", 0, 0, 0.5], ["Sc", "18f", 0.0439, 0.1664, 0.8552], ["Cl", "18f", 0.0226, 0.5855, 0.6577], ["Cl", "18f", 0.0471, 0.1702, 0.3365]], "relaxed_in": "r²SCAN", "starting_structure": "a guess, made by putting other elements into another crystal's structure, and relaxing or resizing it with learned potentials"}, "ground_state": {"method": "r²SCAN", "program": "dft", "energy_above_hull_meV_per_atom": 30, "band_gap_eV": 0.0, "magnetic_order": "ferrimagnetic"}, "notes_on_the_results": {"notes": ["By itself the majority spin has a gap of 0.86 eV, and the minority spin one of 0.15.", "The band edges were sought over the whole zone, but the least direct gap wasn't.", "HSE06's state is the lowest that the DFT code found in a search among other orbitals, spin states and valences, in the ground state's cell and magnetic order.", "It lies 3.5 meV per atom below the state that HSE06 reaches without a search, which has no gap.", "Atoms of Sc whose moments are alike in size in r²SCAN, at about 0.19 μB, have from 0.10 to 0.25 μB in it.", "Its electrons have less symmetry than the structure, which wasn't relaxed in that state.", "A distortion would probably widen the gap.", "The search can miss a lower state, and doesn't try orders of the charges or orbitals that need a larger cell.", "The gap is from a k-mesh of 28 points, and changes by under 1% on one of 90."]}, "run_times": {"this_property": ["HSE06 single point (20 atoms, 28 k-points, spin-polarised): 66 s on 16 vCPUs (Intel Xeon).", "HSE06 search for a lower state of the electrons (20 atoms, 28 k-points, spin-polarised): 40 min on 16 vCPUs (Intel Xeon).", "HSE06 single point with a search for the band edges (20 atoms, 28 k-points, spin-polarised): 2.0 min on 16 vCPUs (Intel Xeon).", "HSE06 single point with a search for the band edges, on a denser k-mesh (20 atoms, 90 k-points, spin-polarised): 9.1 min on 16 vCPUs (Intel Xeon).", "Together these used 14 vCPU-hours."]}}